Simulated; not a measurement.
{"property": "local vibrational modes of a defect", "host": "In₀.₅Ga₀.₅As, with In and Ga in alternate (001) planes (the real alloy is mostly random)", "formula": "InGaAs2", "defect": "Be on a site of Ga paired with a vacancy of As", "symbol": "Be_Ga–v_As", "charge": "0", "space_group_of_the_host": "P-4m2", "series": ["Local modes of Be on a site of Ga paired with another defect, in In₀.₅Ga₀.₅As, with In and Ga in alternate (001) planes (the real alloy is mostly random)", "Local modes of Be_Ga–v_As in In₀.₅Ga₀.₅As, with In and Ga in alternate (001) planes (the real alloy is mostly random), by charge", "Local modes of Be_Ga–v_As(0) across hosts"], "method": "Every value is calculated by DFT, and not measured, in the plane-wave PAW program VASP 6.6.1, and is in the meta-GGA r²SCAN unless it's under another method's name. The cell has 64 sites, on the lattice of r²SCAN in our DFT code, with a shifted 2×2×2 k-mesh, a cutoff of 500 eV and the PAW files As_GW, Be, Ga_d_GW and In_d. Each run began with a rough one in PBEsol. The form and spin that it starts from were the lowest at this charge in HSE06, in a search of many sites, shapes and spins in our DFT code, on an earlier build, in which this charge is stable for some Fermi levels. That leaves out states whose carrier spreads into the host's bands. Such a search misses a lower form in about 4% of cases. r²SCAN relaxed that start, and moved the light atom (Be#1) by ±0.02 Å along three axes. The other force constants began as the perfect supercell's in r²SCAN, with guessed springs for new bonds. Those that a local mode needs were then calculated, by further moves along it, until at least 95% of it lay along calculated moves. That analysis is by our own code. To compare methods, r²SCAN, the screened hybrid HSE06 and the GGAs PBEsol and RPBE were each set to relax the defect in a cell of 64 sites with one k-point, and to move it there along the highest of those modes, up to three (only the highest of a degenerate set), allowing for a small change in their shape. All keep that one lattice. Each method's own would change its values. There is no dispersion term, spin–orbit coupling, temperature or zero-point expansion of the lattice.", "lab_check": "For modes of heavier atoms, r²SCAN passed a check against 45 measured lines in semiconductors, with none in an oxide. It found no mode for one. Its harmonic values of the rest were 2.0% off on average and 9% at worst, and its changes between defects in one host were 8% off, with the right sign in 269 of the 270 that were over 3%. HSE06 was about 2% off, and PBEsol and RPBE 3 to 4% too low. Over both H and heavier atoms, 45 isotope shifts were 4.6% off. Most of the measured lines were read in abstracts, reviews and tables, and no mode in a gap of the host's bands was among them.", "known_error": "No larger cell was tried in this host. In silicon, a cell of this size with this k-mesh mostly gave wavenumbers up to 3% lower than one of 216 sites, and another structure for H beside Pt or Ag. Harder PAW files at 950 eV changed 115 defects' modes by 0.5% on average and 7% at most. Moving every atom changed three defects' by at most 0.2%. A mode near a band's edge can count as local in one cell and not in another, and one can be missed if it's weakly localised, above all in a gap, or if it lies mostly on a displaced neighbour. Under 1,000 cm⁻¹ HSE06's values, which come from its forces, are now and then rough. ", "definitions": "A local mode here lies outside the perfect crystal's phonon bands (over 1% above their top, or in a gap and 2.5% clear of them), and has at least 30% of its kinetic energy on the light atoms and their neighbours. The defect's other atoms may have modes of their own, which are given apart, and only where they were calculated and lie over 2% above the bands. The point group is that of the atoms within about 3 Å of the defect, to 0.05 Å. Modes that it makes degenerate are given as one, at their mean, since the cell's shape and its k-points can split them, and can lower the point group too. Wavenumbers are harmonic unless they're called anharmonic, and are for each element's commonest isotope. Whether a mode shows in infrared absorption or Raman scattering isn't calculated. A light atom's force constants and own wavenumbers are with every other atom held, along its three principal axes, and aren't lines of a spectrum. Its quartiles are those of the wavenumbers among which its kinetic energy along that axis is shared once all atoms move. Inside the host's bands these are rough, since they rest mostly on the perfect crystal's force constants, and are no sharp lines. A small v is a vacancy.", "notes": ["The perfect host's force constants were partly calculated with the PAW file In_d_GW in place of In_d."], "structure_in_r²SCAN": {"shape": "One Be lies 0.59 Å from a 4-fold site of Ga, with 3 As at 2.22 to 2.24 Å. A 4-fold site of As is empty, 3.08 Å from the Be. Of the host's other atoms, these have drawn together: In–In from 4.15 to 3.06 Å.", "point_group": "Cs", "atoms_Å": {"Be#1": "0.000 0.000 0.000", "As#2": "0.000 -1.538 1.601", "As#3": "-1.947 0.496 -0.986", "As#4": "1.946 0.496 -0.986"}, "largest_force_left_eV/Å": 0.007}, "electrons_in_r²SCAN": {"net_spin_μB": 0, "least_gap_within_one_spin_at_the_k_point_eV": 1.2, "energies_of_other_net_spins_above_it_unrelaxed_with_64_sites_and_one_k_point_eV": {"2 μB": 1.41}}, "top_of_the_host's_phonon_bands_in_r²SCAN": "267 cm⁻¹, from the force constants of a perfect cell of 216 sites. Those lack the long-range field of the longest longitudinal optical waves, which may lie higher, or in a gap. Without that field a gap among the optical bands can also close, and a mode in it then isn't listed.", "local_modes": [{"r²SCAN_wavenumber_cm⁻¹": 535, "degeneracy": 1, "lies": "100% above the host's phonon bands", "motion": "It mainly stretches As#2–Be#1.", "shares_of_its_kinetic_energy": {"Be#1": 0.93, "As#2": 0.05}, "moves_for_a_longest_of_1": {"Be#1": "0.00 0.63 -0.78", "As#2": "0.00 -0.05 0.06"}, "changes_of_bonds_with_those_moves": {"Be#1–As#2": 1.07, "Be#1–As#4": -0.52, "Be#1–As#3": -0.51}, "direction_of_Be#1's_move": "39° from the c axis", "by_method_with_64_sites_and_one_k_point_cm⁻¹": {"r²SCAN": 541, "HSE06": 541, "PBEsol": 536, "RPBE": 558}, "methods'_range_as_%_of_their_mean": 4.0}, {"r²SCAN_wavenumber_cm⁻¹": 520, "degeneracy": 1, "lies": "94% above the host's phonon bands", "shares_of_its_kinetic_energy": {"Be#1": 0.93, "As#3": 0.03, "As#4": 0.03}, "moves_for_a_longest_of_1": {"Be#1": "1.00 0.00 0.00", "As#3": "-0.06 0.02 -0.02", "As#4": "-0.06 -0.02 0.02"}, "changes_of_bonds_with_those_moves": {"Be#1–As#4": -0.93, "Be#1–As#3": 0.94}, "direction_of_Be#1's_move": "90° from the c axis", "by_method_with_64_sites_and_one_k_point_cm⁻¹": {"r²SCAN": 522, "HSE06": 528, "PBEsol": 522, "RPBE": 554}, "methods'_range_as_%_of_their_mean": 6.0}, {"r²SCAN_wavenumber_cm⁻¹": 296, "degeneracy": 1, "lies": "11% above the host's phonon bands", "shares_of_its_kinetic_energy": {"Be#1": 0.89, "As#2": 0.04}, "moves_for_a_longest_of_1": {"Be#1": "0.00 0.78 0.63", "As#2": "0.00 -0.07 -0.02"}, "changes_of_bonds_with_those_moves": {"Be#1–As#2": 0.12, "Be#1–As#4": 0.13, "Be#1–As#3": 0.13}, "direction_of_Be#1's_move": "51° from the c axis", "by_method_with_64_sites_and_one_k_point_cm⁻¹": {"r²SCAN": 306, "HSE06": 307, "PBEsol": 281, "RPBE": 290}, "methods'_range_as_%_of_their_mean": 8.9}], "light_atoms_in_r²SCAN": [{"atom": "Be#1", "neighbours_Å": {"As#2": 2.22, "As#4": 2.238, "As#3": 2.238}, "principal_axes": [{"axis": "0.00 -0.63 0.78", "force_constant_eV/Å²": 8.85, "own_wavenumber_cm⁻¹": 517, "quartiles_cm⁻¹": [530, 530, 530]}, {"axis": "-1.00 0.00 0.00", "force_constant_eV/Å²": 8.38, "own_wavenumber_cm⁻¹": 503, "quartiles_cm⁻¹": [520, 520, 520]}, {"axis": "0.00 0.78 0.63", "force_constant_eV/Å²": 2.73, "own_wavenumber_cm⁻¹": 287, "quartiles_cm⁻¹": [300, 300, 300]}]}], "bonds_by_method_with_64_sites_and_one_k_point_Å": {"mean from Be#1 to As#2, As#4 and As#3": {"r²SCAN": 2.236, "HSE06": 2.235, "PBEsol": 2.234, "RPBE": 2.217}}, "host_crystal": {"primitive_cell_Å": ["4.1530 0.0000 0.0000", "0.0000 4.1530 0.0000", "0.0000 0.0000 5.9224"], "supercell_matrices": {"64 sites": [[2, -2, 0], [2, 2, 0], [0, 0, 2]]}}, "run_times": ["r²SCAN relaxation, force constants and local modes, in VASP, in the small cell, on a 2×2×2 k-mesh (63 atoms): 3,945 s on 32 vCPUs (Intel Xeon).", "r²SCAN relaxation and displacements, in VASP, in the small cell (63 atoms): 1,773 s on 16 vCPUs (AMD EPYC).", "HSE06 relaxation and displacements, in VASP, in the small cell (63 atoms): 3,334 s on 32 vCPUs (AMD EPYC).", "PBEsol relaxation and displacements, in VASP, in the small cell (63 atoms): 423 s on 16 vCPUs (Intel Xeon).", "RPBE relaxation and displacements, in VASP, in the small cell (63 atoms): 581 s on 16 vCPUs (Intel Xeon).", "r²SCAN single point at another spin, in VASP, in the small cell (63 atoms): 129 s on 32 vCPUs (AMD EPYC)."]}